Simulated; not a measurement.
{"title": "Ordered monolayers of R–SO₃H (R = phenyl) on bare AlN(10-10)", "method": "Plane-wave PAW DFT in VASP 6.6.1, at 0 K with no vibrations. rev-vdW-DF2 relaxed the structures, and r²SCAN+rVV10, optB88-vdW and BEEF-vdW are single points on those. The three vdW-DFs use VASP's recommended PAW datasets at 500 eV, and r²SCAN+rVV10 harder ones at 600 eV. The single points have real-space projectors, a dipole correction and on a metal a finer mesh of k-points than the relaxations. Smearing is Gaussian, of 0.15 eV on a metal and otherwise 0.03, and energies are extrapolated to none. At each density, rigid molecules with extended chains were packed from random starts, the learned potential PET-MAD-S with D3 relaxed and varied the best of those, and DFT relaxed the lowest few. The free molecule is the lowest of up to four conformers, with its chain extended. A second search on the potential began from the lowest arrangements of the heads and their protons that it had found with ethyl tails.", "known_errors": "This kind of calculation missed our marks against measured monolayers, each of which was compared at its measured density, or else at the one with the lowest energy per molecule. For 33 layers the change of work function was off by 0.5 to 0.6 eV (69 to 87%, by the functional), mostly too negative, which is about as poor as guessing one value. Only 8 of those were measured from a clean face, and there rev-vdW-DF2 was off by 0.4 eV (56%). The tilts of 22 were off by 23° (109%), mostly too large. The thicknesses of 13 were off by 18%, and the densities of 18 by 19%, both mostly too small. The energies are unchecked. A second, harder search of 55 random layers found a packing over 0.1 eV lower for 3 of them, by up to 0.3 eV (16%). It moved their changes of work function, which depend strongly on the packing, by about 0.14 eV (12%) on average, and by up to 1.6 eV. Finer k-points moved 16 layers' energies by at most 0.02 eV (0.3% on average). The layer is a perfect crystal with at most three molecules in its cell, on a flat face. So small a cell can space the heads unevenly, which overstates a layer's crowding. A real layer has disordered chains, domains and pinholes, and may rebuild the face, as thiolates do on Cu, Ag and Au by binding adatoms. The search started from the stated form of the head, with acidic protons free to move, so another form may be lower. No barrier to forming the layer, or to its falling apart, was calculated. The energies leave out the entropy that a gas loses on binding, and any solvent, so they don't by themselves say which density forms. ", "face": {"name": "bare AlN(10-10)", "made": "The slab was cut from the bulk crystal, with 4 bilayers and a bare, relaxed back. The lowest 2 are held. It keeps the lattice constants of r²SCAN+rVV10, and was relaxed again in each layer's own cell."}, "molecule": {"formula": "C₆H₆O₃S", "smiles": "OS(=O)(=O)c1ccccc1", "R": "phenyl"}, "equation": "R–SO₃H → RSO₃* + H*", "notation": "* marks what is on the face, and a negative energy is downhill from the clean face and the gas. The H* is on one of the face's anions. A tilt is from the face's normal, and the thickness runs from the clean face's highest atom to each molecule's highest, both other than H, and is averaged over the cell's molecules. The change of work function is that of the vacuum level over the face, against that under the slab. It leaves out band bending.", "layers": [{"molecules_per_nm²": 4.32, "area_per_molecule_Å²": 23.2, "molecules_in_the_cell": 2, "k_points": "2×3", "energy_of_the_equation_per_molecule_eV": {"rev-vdW-DF2": -4.58, "r²SCAN+rVV10": -4.91, "optB88-vdW": -4.9, "BEEF-vdW": -4.29}, "energy_per_area_in_rev-vdW-DF2_eV_per_nm²": -19.8, "change_of_work_function_eV": {"rev-vdW-DF2": -1.44, "r²SCAN+rVV10": -1.4, "optB88-vdW": -1.44, "BEEF-vdW": -1.3}, "tilt_of_each_tail_degrees": [17, 25], "thickness_Å": 6.8, "each_molecule's_bonds_to_the_face_Å": ["O–Al 1.86, O–Al 1.88", "O–Al 1.80"], "packings_relaxed_with_the_potential": 480, "DFT's_other_packings_above_it_eV_per_molecule": [0.07, 0.14]}, {"molecules_per_nm²": 3.24, "area_per_molecule_Å²": 30.9, "molecules_in_the_cell": 1, "k_points": "3×3", "energy_of_the_equation_per_molecule_eV": {"rev-vdW-DF2": -5.13, "r²SCAN+rVV10": -5.5, "optB88-vdW": -5.42, "BEEF-vdW": -4.81}, "energy_per_area_in_rev-vdW-DF2_eV_per_nm²": -16.6, "change_of_work_function_eV": {"rev-vdW-DF2": -1.56, "r²SCAN+rVV10": -1.54, "optB88-vdW": -1.57, "BEEF-vdW": -1.46}, "tilt_of_each_tail_degrees": [50], "thickness_Å": 6.0, "each_molecule's_bonds_to_the_face_Å": ["O–Al 1.86, O–Al 1.89"], "packings_relaxed_with_the_potential": 225, "DFT's_other_packings_above_it_eV_per_molecule": [0.12, 0.28]}, {"molecules_per_nm²": 2.59, "area_per_molecule_Å²": 38.6, "molecules_in_the_cell": 2, "k_points": "2×3", "energy_of_the_equation_per_molecule_eV": {"rev-vdW-DF2": -5.11, "r²SCAN+rVV10": -5.47, "optB88-vdW": -5.39, "BEEF-vdW": -4.82}, "energy_per_area_in_rev-vdW-DF2_eV_per_nm²": -13.2, "change_of_work_function_eV": {"rev-vdW-DF2": -0.96, "r²SCAN+rVV10": -0.93, "optB88-vdW": -0.96, "BEEF-vdW": -0.88}, "tilt_of_each_tail_degrees": [68, 51], "thickness_Å": 5.2, "each_molecule's_bonds_to_the_face_Å": ["O–Al 1.89, O–Al 1.90", "O–Al 1.85, O–Al 1.91"], "packings_relaxed_with_the_potential": 480, "DFT's_other_packings_above_it_eV_per_molecule": [0.06, 0.17]}], "between_the_densities": {"molecules_per_nm²_with_the_lowest_energy_per_molecule": {"rev-vdW-DF2": 3.24, "r²SCAN+rVV10": 3.24, "optB88-vdW": 3.24, "BEEF-vdW": 2.59}, "one_density_is_within_0.05_eV_of_the_lowest_in_every_method": true, "energy_of_each_added_molecule_eV": {"from 2.59 to 3.24 per nm²": {"rev-vdW-DF2": -5.2, "r²SCAN+rVV10": -5.6, "optB88-vdW": -5.6, "BEEF-vdW": -4.8}, "from 3.24 to 4.32 per nm²": {"rev-vdW-DF2": -2.9, "r²SCAN+rVV10": -3.1, "optB88-vdW": -3.3, "BEEF-vdW": -2.7}}, "note": "An added molecule's energy is a small difference between two layers, which magnifies their errors several times."}, "structure_of_one_layer": {"molecules_per_nm²": 4.32, "cell_Å": [[-7.818, 1.462, 0.0], [-0.395, -5.849, 0.0], [0.0, 0.0, 36.0]], "atoms_Å": ["Al -1.43 -0.61 1.20 held", "N -2.65 -4.92 1.00 held", "Al -1.56 -3.67 1.76 held", "N -2.45 -2.00 1.84 held", "Al -0.40 -5.83 3.68 held", "N -1.29 -4.17 3.64 held", "Al -0.20 -2.92 4.51 held", "N -1.09 -1.24 4.53 held", "Al -6.85 -3.65 6.35", "N -7.74 -1.97 6.34", "Al -1.57 -3.66 7.24", "N -2.46 -1.98 7.25", "Al -7.78 1.47 9.05", "N -1.31 -4.18 9.08", "Al -0.16 -2.98 9.95", "N -3.83 -2.72 9.89", "Al -6.91 -3.54 1.20 held", "N -7.73 -1.99 1.00 held", "Al -6.64 -0.75 1.76 held", "N -7.53 0.93 1.84 held", "Al -5.49 -2.90 3.68 held", "N -6.37 -1.24 3.64 held", "Al -5.28 0.00 4.51 held", "N -6.57 -4.17 4.53 held", "Al -4.11 -2.17 6.34", "N -5.01 -0.50 6.33", "Al -6.65 -0.71 7.25", "N -7.57 0.95 7.23", "Al -5.52 -2.91 9.05", "N -6.36 -1.22 9.08", "Al -5.33 0.14 9.89", "N -1.07 -1.30 9.90", "Al -4.17 -2.07 1.20 held", "N -4.99 -0.53 1.00 held", "Al -3.90 0.72 1.76 held", "N -5.19 -3.46 1.84 held", "Al -2.75 -1.44 3.68 held", "N -3.64 0.22 3.64 held", "Al -2.94 -4.38 4.51 held", "N -3.83 -2.71 4.53 held", "Al -1.38 -0.73 6.34", "N -2.67 -4.90 6.33", "Al -4.31 -5.10 7.23", "N -5.19 -3.41 7.23", "Al -2.74 -1.45 9.03", "N -3.63 0.21 9.03", "Al -2.97 -4.38 9.89", "N -6.58 -4.14 9.83", "O -4.81 -0.19 11.67", "S -3.48 -0.09 12.35", "O -2.81 -1.36 12.44", "O -2.65 0.98 11.69", "C -3.79 0.49 13.99", "C -3.23 1.68 14.45", "C -3.43 2.01 15.79", "C -4.17 1.18 16.63", "C -4.74 -0.01 16.13", "C -4.54 -0.36 14.80", "H -2.66 2.33 13.78", "H -2.99 2.94 16.18", "H -4.32 1.45 17.68", "H -5.34 -0.65 16.78", "H -4.97 -1.29 14.39", "O -7.99 -4.09 12.64", "S -7.28 -2.83 12.72", "O -5.83 -2.87 12.68", "O -7.85 -1.80 11.73", "C -7.73 -2.10 14.29", "C -7.51 -2.89 15.43", "C -7.83 -2.37 16.68", "C -8.36 -1.08 16.80", "C -8.56 -0.30 15.66", "C -8.24 -0.81 14.39", "H -7.11 -3.90 15.32", "H -7.67 -2.99 17.57", "H -8.61 -0.69 17.79", "H -8.98 0.70 15.74", "H -8.38 -0.19 13.51", "H -1.17 -1.01 10.88", "H -4.02 -2.47 10.88"]}, "run_times": ["rev-vdW-DF2 relaxation of a molecule in VASP, with the learned potential PET-MAD-S choosing the steps (16 atoms): 421 s on 32 vCPUs (Intel Xeon).", "single points of a molecule in VASP, in rev-vdW-DF2, optB88-vdW, BEEF-vdW (16 atoms): 269 s on 32 vCPUs (AMD EPYC).", "single points of a molecule in VASP, in r²SCAN+rVV10 (16 atoms): 225 s on 32 vCPUs (AMD EPYC).", "search over packings with the learned potential PET-MAD-S and D3, 12 runs (72 to 112 atoms): 269 to 1,299 s each on 32 vCPUs (AMD EPYC, Intel Xeon).", "rev-vdW-DF2 relaxation in VASP, with the learned potential PET-MAD-S choosing the steps, 9 runs (80 to 112 atoms): 237 to 1,293 s each on 32 vCPUs (AMD EPYC, Intel Xeon).", "rev-vdW-DF2 relaxation in VASP, with the learned potential PET-MAD-S choosing the steps, 9 runs (32 to 48 atoms): 241 to 768 s each on 16 vCPUs (AMD EPYC, Intel Xeon).", "single points in VASP, in rev-vdW-DF2, optB88-vdW, BEEF-vdW, 3 runs (80 to 112 atoms): 314 to 728 s each on 32 vCPUs (AMD EPYC).", "single points in VASP, in r²SCAN+rVV10, 6 runs (32 to 112 atoms): 230 to 758 s each on 32 vCPUs (AMD EPYC, Intel Xeon).", "single points in VASP, in rev-vdW-DF2, with spin, 2 runs (80 to 112 atoms): 334 to 1,200 s each on 32 vCPUs (AMD EPYC, Intel Xeon).", "single points in VASP, in rev-vdW-DF2, optB88-vdW, BEEF-vdW, 3 runs (32 to 48 atoms): 305 to 432 s each on 16 vCPUs (AMD EPYC).", "search over packings with the learned potential PET-MAD-S and D3, 6 runs (44 to 48 atoms): 150 to 204 s each on 16 vCPUs (AMD EPYC, Intel Xeon).", "single points in VASP, in rev-vdW-DF2, with spin (48 atoms): 235 s on 16 vCPUs (AMD EPYC)."]}